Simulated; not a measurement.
{"material": "P2/c InTaO₄(010) on R-3m Bi₂Se₃(0001)", "family": "junctions of semiconductors and insulators", "design": {"substrate": "Bi2Se3", "film": "InTaO4", "fit": 1}, "method": "One abrupt interface between two stoichiometric slabs in vacuum, at 0 K, with the film strained to the substrate. Indices are on the axes of each space group's standard setting. Each crystal was relaxed beforehand in r²SCAN+rVV10 in VASP. The learned potential PET-MAD ranked its faces and endings, and with D3 chose the arrangement, and but for magnetic metals and some other magnets set the film's thinning and inner displacements and each slab's far face, which DFT holds as they are. r²SCAN+rVV10 in our DFT code (PAW, 480 eV, dipole correction) relaxed up to 6 Å on each side of the interface, and the same atoms of each slab alone, for up to three pairs of endings. The values are those of the pair with the highest work of separation less the cost of its two cuts, which is the potential's less what the bare slabs gain in DFT. Band edges are those of the unstrained bulk crystals in HSE06, plus any spin–orbit shift, lined up by the atoms' potentials in each slab's middle, and followed to the interface along any field there. The spin–orbit shifts of Bi₂Se₃ are HSE06's own, on that build. They're how far the whole zone's edges move, against the mean potential, when the coupling is turned on. The spin–orbit shifts of InTaO₄ are from r²SCAN in VASP.", "check_against_measurements": {"summary": "The valence offsets were compared with published measurements on 103 pairs, whatever face was measured, and the conduction offsets on 40, many of them derived from measured gaps. They were 0.91 and 0.93 eV off (root mean square). Half of the valence offsets were within 0.38 eV, but 19 missed by over 1 eV, and the worst by 3.9 eV. Sorted afterwards, those with a face that is said to be made neutral by a partly filled plane, or with a warning of a field, did no better than predicting no change, and those with a gap of over 6 eV were about 1.2 eV off. The work and the dipole are unchecked. About a fifth of the library was added after this comparison: most of its magnets, ordered alloys and semimetals, every crystal of over 24 atoms, and those with Pr, Nd or a noble gas.", "properties": {"valence offset": {"bar": "missed, with a mean error in a change of 0.92 eV, against a bar of 0.35 and 1.76 for predicting no change", "least_change_taken_as_resolved": "0.95 eV"}, "conduction offset": {"bar": "missed, with a mean error in a change of 0.70 eV, against a bar of 0.35 and 1.42 for predicting no change", "least_change_taken_as_resolved": "0.95 eV"}}}, "known_limit": "Our DFT code often warns that a k-mesh, which is shifted off Γ, lacks the crystal's symmetry. For 107 bulk crystals with that warning, the HSE06 gaps were within 0.1 eV of VASP's. Its effect on the slabs is untested.", "warnings": ["Nothing tests how far the two crystals would react in time, or whether this interface could be grown. Other faces, endings or oxygen contents can give very different values."], "caution": "Some of these results are doubtful; see the notes after them.", "substrate": {"formula": "Bi2Se3", "space_group": "R-3m", "lattice_lengths_A": [4.148, 4.148, 29.205], "face": "(0001)", "cells_in_the_ending": 1, "outer_planes_before_relaxing": "Se, Bi at 1.6 Å", "on_the_relaxed_bare_face": "each element's outermost atom lies at a depth of 0.0 Å for Se and 1.5 Å for Bi", "hse06_gap_eV": null, "r2scan_rvv10_gap_without_spin_orbit_coupling_eV": 0.57, "spin_orbit_coupling_included": true, "bare_ionisation_energy_eV": null, "bare_electron_affinity_eV": null}, "film": {"formula": "InTaO4", "space_group": "P2/c", "lattice_lengths_A": [4.837, 5.782, 5.162], "face": "(010)", "cells_in_the_ending": 1, "outer_planes_before_relaxing": "O₂, In at 0.3 Å, Ta at 1.2 Å, O₂ at 1.6 Å", "on_the_relaxed_bare_face": "each element's outermost atom lies at a depth of 0.0 Å for O, 0.6 Å for In and 1.1 Å for Ta", "note": "The lattice lengths are the unstrained crystal's, and the bare levels the strained film's.", "hse06_gap_eV": 5.32, "r2scan_rvv10_gap_without_spin_orbit_coupling_eV": 4.31, "spin_orbit_coupling_included": true, "bare_ionisation_energy_eV": 8.23, "bare_electron_affinity_eV": 2.91}, "fit": "3 cells of InTaO₄(010) on 5 of Bi₂Se₃(0001), with [10-1] along [10-10], in 74.5 Å² and 219 atoms; the film is strained by +3.1% and −3.5% in the plane and −0.1% along its normal", "values": {"valence_offset_eV": null, "conduction_offset_eV": null, "work_of_separation_J_per_m2": 0.36, "shortest_distance_across_A": 2.96, "interface_dipole_eV": 0.37, "alignment": null}, "standard_errors": {}, "definitions": {"valence_offset_eV": "The film's valence edge less the substrate's.", "conduction_offset_eV": "The film's conduction edge less the substrate's.", "work_of_separation_J_per_m2": "The energy to part the interface into two relaxed slabs, with the film still strained.", "shortest_distance_across_A": "The shortest distance between an atom of the substrate and one of the film.", "interface_dipole_eV": "How far joining raises the film's levels against the substrate's, from where a common vacuum level puts them."}, "search": ["the learned potential PET-MAD, with D3's dispersion, relaxed 32 placings, and has a work of separation of 0.34 J/m² for this one", "Bi₂Se₃ ends, before relaxing and in one cell of its face, in Se, Bi at 1.6 Å", "InTaO₄ ends, before relaxing and in one cell of its face, in O₂, In at 0.3 Å, Ta at 1.2 Å, O₂ at 1.6 Å"], "other_endings": [], "bonding": "shortest distance across 2.96 Å (O–Se, the film's atom first); contacts within 1.17 times their covalent radii and 0.7 Å of both atoms' shortest: none", "structure": {"cell_A": [[0.0, 7.184, 0.0], [-10.369, -3.592, 0.0], [0.0, 0.0, 64.0]], "symbols": "Se Bi Se Bi Se Se Bi Se Bi Se Se Bi Se Bi Se Se Bi Se Bi Se Se Bi Se Bi Se Se Bi Se Bi Se Se Bi Se Bi Se Se Bi Se Bi Se Se Bi Se Bi Se Se Bi Se Bi Se Se Bi Se Bi Se Se Bi Se Bi Se Se Bi Se Bi Se Se Bi Se Bi Se Se Bi Se Bi Se O O In Ta O O O O Ta In O O O O In Ta O O O O Ta In O O O O In Ta O O O O Ta In O O O O In Ta O O O O Ta In O O O O In Ta O O O O Ta In O O O O In Ta O O O O Ta In O O O O In Ta O O O O Ta In O O O O In Ta O O O O Ta In O O O O In Ta O O O O Ta In O O O O In Ta O O O O Ta In O O O O In Ta O O O O Ta In O O O O In Ta O O O O Ta In O O", "substrate_atoms": 75, "positions_from_the_learned_potential_A": [[-6.21, 3.6, 6.75], [-6.22, 1.2, 8.29], [-8.29, 2.4, 10.22], [-8.3, 0.0, 12.14], [-6.22, 1.2, 13.7], [-8.3, 2.39, 16.45], [-8.3, 0.0, 18.01], [-6.22, 1.2, 19.94], [-8.3, 2.39, 21.88], [-8.3, 0.0, 23.44], [-6.22, 1.2, 26.18], [-8.3, 2.39, 27.74], [-8.27, -0.06, 29.69], [-6.22, 1.18, 31.65], [-8.34, 2.27, 33.15], [-2.07, 3.6, 6.75], [-2.07, 1.2, 8.29], [-4.14, 2.4, 10.22], [-4.15, 0.0, 12.14], [-2.07, 1.2, 13.7], [-4.15, 2.39, 16.45], [-4.15, 0.0, 18.01], [-2.07, 1.2, 19.94], [-4.15, 2.39, 21.88], [-4.15, 0.0, 23.44], [-2.07, 1.2, 26.18], [-4.15, 2.39, 27.74], [-4.16, 0.0, 29.64], [-2.08, 1.18, 31.53], [-4.18, 2.44, 33.13], [-4.14, 0.01, 6.75], [-4.14, 4.8, 8.29], [-6.22, -1.19, 10.22], [-6.22, 3.59, 12.14], [-4.15, 4.79, 13.7], [-6.22, -1.2, 16.45], [-6.22, 3.59, 18.01], [-4.15, 4.79, 19.94], [-6.22, -1.2, 21.88], [-6.22, 3.59, 23.44], [-4.15, 4.79, 26.18], [-6.22, -1.2, 27.74], [-6.21, 3.59, 29.69], [-4.16, 4.77, 31.57], [-6.2, -1.24, 33.12], [-8.29, 0.01, 6.75], [-8.29, -2.39, 8.29], [-10.36, -1.19, 10.22], [-0.0, 0.0, 12.14], [-8.3, -2.39, 13.7], [-0.0, 2.39, 16.45], [-0.0, 0.0, 18.01], [-8.3, -2.39, 19.94], [-0.0, 2.39, 21.88], [-10.37, -3.59, 23.44], [-8.3, -2.39, 26.18], [-0.0, 2.39, 27.74], [-0.0, 0.03, 29.66], [-8.31, -2.43, 31.62], [-0.04, 2.39, 33.04], [-10.36, -3.59, 6.75], [-10.36, 1.2, 8.29], [-2.07, 5.99, 10.22], [-2.07, 3.59, 12.14], [-10.37, 1.2, 13.7], [-2.07, 5.99, 16.45], [-2.07, 3.59, 18.01], [-0.0, 4.79, 19.94], [-2.07, 5.99, 21.88], [-2.07, 3.59, 23.44], [-0.0, 4.79, 26.18], [-2.07, 5.99, 27.74], [-2.1, 3.61, 29.62], [-0.01, 4.77, 31.56], [-2.01, 6.05, 33.09], [-8.62, 2.19, 57.25], [-1.23, 6.13, 57.25], [-6.65, 2.36, 56.64], [-10.11, 2.36, 56.13], [-6.95, 4.09, 55.58], [-9.81, -2.96, 55.58], [-1.14, 6.04, 54.46], [-8.7, 2.28, 54.46], [-8.38, 4.16, 53.97], [-8.37, 0.56, 53.24], [-9.8, -2.64, 52.8], [-6.95, 3.78, 52.8], [-8.68, 1.97, 51.49], [-1.15, 6.34, 51.49], [-6.65, 2.36, 51.08], [-10.1, 2.36, 50.3], [-6.99, 4.06, 49.84], [-9.76, -2.93, 49.84], [-1.12, 6.05, 48.7], [-8.72, 2.27, 48.69], [-8.38, 4.16, 48.23], [-8.38, 0.56, 47.46], [-9.8, -2.64, 47.05], [-6.96, 3.77, 47.05], [-8.68, 1.97, 45.71], [-1.15, 6.34, 45.71], [-6.65, 2.36, 45.3], [-10.1, 2.36, 44.52], [-6.99, 4.06, 44.06], [-9.76, -2.93, 44.06], [-1.12, 6.05, 42.92], [-8.72, 2.27, 42.91], [-8.38, 4.16, 42.46], [-8.38, 0.56, 41.68], [-9.8, -2.64, 41.27], [-6.96, 3.77, 41.27], [-8.68, 1.98, 39.96], [-1.15, 6.34, 39.96], [-6.65, 2.36, 39.53], [-10.1, 2.36, 38.79], [-6.99, 4.08, 38.31], [-9.78, -2.94, 38.31], [-1.18, 6.04, 37.2], [-8.68, 2.29, 37.19], [-8.39, 4.17, 36.66], [-8.37, 0.61, 36.04], [-9.86, -2.87, 35.51], [-6.92, 3.94, 35.52], [-5.16, -1.4, 57.25], [-8.14, -1.06, 57.25], [-3.19, 5.95, 56.64], [-6.65, -1.23, 56.13], [-3.49, 0.5, 55.58], [-6.35, 0.63, 55.58], [-8.06, -1.15, 54.46], [-5.25, -1.31, 54.46], [-4.92, 0.56, 53.97], [-4.92, 4.16, 53.24], [-6.34, 0.95, 52.8], [-3.5, 0.18, 52.8], [-5.23, -1.62, 51.49], [-8.07, -0.84, 51.49], [-3.19, 5.95, 51.08], [-6.65, -1.23, 50.3], [-3.54, 0.47, 49.84], [-6.31, 0.66, 49.84], [-8.04, -1.14, 48.7], [-5.27, -1.32, 48.69], [-4.92, 0.57, 48.23], [-4.92, 4.16, 47.46], [-6.34, 0.96, 47.05], [-3.5, 0.18, 47.05], [-5.23, -1.62, 45.71], [-8.07, -0.84, 45.71], [-3.19, 5.95, 45.3], [-6.65, -1.23, 44.52], [-3.54, 0.47, 44.06], [-6.31, 0.66, 44.06], [-8.04, -1.14, 42.92], [-5.27, -1.32, 42.91], [-4.92, 0.57, 42.46], [-4.92, 4.16, 41.68], [-6.34, 0.96, 41.27], [-3.5, 0.18, 41.27], [-5.23, -1.61, 39.94], [-8.07, -0.84, 39.94], [-3.19, 5.95, 39.53], [-6.65, -1.23, 38.77], [-3.53, 0.47, 38.31], [-6.32, 0.65, 38.3], [-8.08, -1.13, 37.14], [-5.24, -1.31, 37.14], [-4.92, 0.56, 36.65], [-4.93, 4.14, 36.03], [-6.39, 0.79, 35.51], [-3.46, 0.38, 35.5], [-1.7, 2.19, 57.25], [-4.69, 2.53, 57.25], [-10.11, -1.23, 56.64], [-3.2, 2.36, 56.13], [-0.03, 4.09, 55.58], [-2.9, 4.22, 55.58], [-4.6, 2.44, 54.46], [-1.79, 2.28, 54.46], [-1.46, 4.16, 53.97], [-1.46, 0.56, 53.24], [-2.88, 4.54, 52.8], [-0.04, 3.78, 52.8], [-1.77, 1.97, 51.49], [-4.61, 2.75, 51.49], [-10.1, -1.23, 51.08], [-3.19, 2.36, 50.3], [-0.08, 4.06, 49.84], [-2.85, 4.25, 49.84], [-4.58, 2.46, 48.7], [-1.81, 2.27, 48.69], [-1.46, 4.16, 48.23], [-1.46, 0.56, 47.46], [-2.88, 4.55, 47.05], [-0.04, 3.77, 47.05], [-1.77, 1.97, 45.71], [-4.61, 2.75, 45.71], [-10.1, -1.23, 45.3], [-3.19, 2.36, 44.52], [-0.08, 4.06, 44.06], [-2.85, 4.25, 44.06], [-4.58, 2.46, 42.92], [-1.81, 2.27, 42.91], [-1.46, 4.16, 42.46], [-1.46, 0.56, 41.68], [-2.88, 4.55, 41.27], [-0.04, 3.77, 41.27], [-1.77, 1.97, 39.95], [-4.61, 2.74, 39.95], [-10.11, -1.23, 39.53], [-3.2, 2.36, 38.78], [-0.08, 4.08, 38.32], [-2.86, 4.24, 38.32], [-4.61, 2.44, 37.17], [-1.76, 2.28, 37.16], [-1.47, 4.16, 36.67], [-1.48, 0.54, 36.06], [-2.94, 4.36, 35.52], [-10.36, 0.42, 35.53]], "relaxed_positions_A": [[-6.21, 3.6, 6.75], [-6.22, 1.2, 8.29], [-8.29, 2.4, 10.22], [-8.3, 0.0, 12.14], [-6.22, 1.2, 13.7], [-8.3, 2.39, 16.45], [-8.3, 0.0, 18.01], [-6.22, 1.2, 19.94], [-8.3, 2.39, 21.88], [-8.3, 0.0, 23.44], [-6.22, 1.2, 26.18], [-8.3, 2.39, 27.74], [-8.27, -0.05, 29.7], [-6.22, 1.18, 31.67], [-8.34, 2.3, 33.18], [-2.07, 3.6, 6.75], [-2.07, 1.2, 8.29], [-4.14, 2.4, 10.22], [-4.15, 0.0, 12.14], [-2.07, 1.2, 13.7], [-4.15, 2.39, 16.45], [-4.15, 0.0, 18.01], [-2.07, 1.2, 19.94], [-4.15, 2.39, 21.88], [-4.15, 0.0, 23.44], [-2.07, 1.2, 26.18], [-4.15, 2.39, 27.74], [-4.17, 0.0, 29.65], [-2.06, 1.18, 31.53], [-4.17, 2.45, 33.16], [-4.14, 0.01, 6.75], [-4.14, 4.8, 8.29], [-6.22, -1.19, 10.22], [-6.22, 3.59, 12.14], [-4.15, 4.79, 13.7], [-6.22, -1.2, 16.45], [-6.22, 3.59, 18.01], [-4.15, 4.79, 19.94], [-6.22, -1.2, 21.88], [-6.22, 3.59, 23.44], [-4.15, 4.79, 26.18], [-6.22, -1.2, 27.74], [-6.21, 3.59, 29.7], [-4.15, 4.78, 31.58], [-6.2, -1.24, 33.15], [-8.29, 0.01, 6.75], [-8.29, -2.39, 8.29], [-10.36, -1.19, 10.22], [0.0, 0.0, 12.14], [-8.3, -2.39, 13.7], [0.0, 2.39, 16.45], [0.0, 0.0, 18.01], [-8.3, -2.39, 19.94], [0.0, 2.39, 21.88], [-10.37, -3.59, 23.44], [-8.3, -2.39, 26.18], [0.0, 2.39, 27.74], [-0.0, 0.02, 29.67], [-8.3, -2.42, 31.61], [-0.03, 2.38, 33.07], [-10.36, -3.59, 6.75], [-10.36, 1.2, 8.29], [-2.07, 5.99, 10.22], [-2.07, 3.59, 12.14], [-10.37, 1.2, 13.7], [-2.07, 5.99, 16.45], [-2.07, 3.59, 18.01], [0.0, 4.79, 19.94], [-2.07, 5.99, 21.88], [-2.07, 3.59, 23.44], [0.0, 4.79, 26.18], [-2.07, 5.99, 27.74], [-2.09, 3.6, 29.63], [-0.01, 4.77, 31.59], [-2.01, 6.05, 33.12], [-8.62, 2.19, 57.27], [-1.23, 6.13, 57.27], [-6.65, 2.36, 56.66], [-10.11, 2.37, 56.15], [-6.95, 4.1, 55.6], [-9.81, -2.96, 55.6], [-1.14, 6.04, 54.48], [-8.7, 2.28, 54.48], [-8.38, 4.16, 53.99], [-8.38, 0.57, 53.26], [-9.8, -2.64, 52.82], [-6.96, 3.78, 52.82], [-8.69, 1.97, 51.51], [-1.16, 6.34, 51.51], [-6.65, 2.36, 51.1], [-10.11, 2.37, 50.32], [-6.99, 4.07, 49.86], [-9.76, -2.93, 49.86], [-1.13, 6.05, 48.72], [-8.72, 2.27, 48.71], [-8.38, 4.16, 48.26], [-8.38, 0.57, 47.48], [-9.8, -2.63, 47.07], [-6.96, 3.77, 47.07], [-8.69, 1.97, 45.73], [-1.16, 6.34, 45.73], [-6.65, 2.36, 45.32], [-10.11, 2.37, 44.54], [-6.99, 4.07, 44.08], [-9.76, -2.93, 44.08], [-1.13, 6.05, 42.94], [-8.72, 2.27, 42.93], [-8.38, 4.16, 42.48], [-8.38, 0.57, 41.7], [-9.8, -2.63, 41.29], [-6.96, 3.77, 41.29], [-8.68, 1.98, 39.98], [-1.16, 6.34, 39.99], [-6.65, 2.36, 39.53], [-10.11, 2.37, 38.81], [-6.99, 4.08, 38.32], [-9.77, -2.94, 38.32], [-1.18, 6.04, 37.22], [-8.67, 2.29, 37.22], [-8.38, 4.16, 36.66], [-8.37, 0.61, 36.06], [-9.86, -2.88, 35.53], [-6.91, 3.94, 35.53], [-5.16, -1.4, 57.27], [-8.15, -1.05, 57.27], [-3.2, 5.96, 56.66], [-6.65, -1.23, 56.15], [-3.49, 0.5, 55.6], [-6.36, 0.64, 55.6], [-8.06, -1.14, 54.48], [-5.25, -1.31, 54.48], [-4.92, 0.57, 53.99], [-4.92, 4.16, 53.26], [-6.34, 0.95, 52.82], [-3.5, 0.19, 52.82], [-5.23, -1.62, 51.51], [-8.07, -0.84, 51.51], [-3.19, 5.96, 51.1], [-6.65, -1.23, 50.32], [-3.54, 0.48, 49.86], [-6.31, 0.66, 49.86], [-8.04, -1.13, 48.72], [-5.27, -1.32, 48.71], [-4.92, 0.57, 48.26], [-4.92, 4.16, 47.48], [-6.34, 0.96, 47.07], [-3.5, 0.18, 47.07], [-5.23, -1.62, 45.73], [-8.07, -0.84, 45.73], [-3.19, 5.96, 45.32], [-6.65, -1.23, 44.54], [-3.54, 0.48, 44.08], [-6.31, 0.66, 44.08], [-8.04, -1.13, 42.94], [-5.27, -1.32, 42.93], [-4.92, 0.57, 42.48], [-4.92, 4.16, 41.7], [-6.34, 0.96, 41.29], [-3.5, 0.18, 41.29], [-5.23, -1.61, 39.96], [-8.07, -0.84, 39.96], [-3.19, 5.96, 39.54], [-6.65, -1.23, 38.79], [-3.53, 0.48, 38.31], [-6.32, 0.65, 38.31], [-8.08, -1.14, 37.16], [-5.23, -1.31, 37.16], [-4.92, 0.57, 36.65], [-4.93, 4.14, 36.04], [-6.39, 0.79, 35.52], [-3.45, 0.38, 35.52], [-1.7, 2.19, 57.27], [-4.69, 2.54, 57.27], [-10.11, -1.23, 56.66], [-3.2, 2.37, 56.15], [-0.04, 4.1, 55.6], [-2.9, 4.23, 55.6], [-4.6, 2.45, 54.48], [-1.79, 2.28, 54.48], [-1.47, 4.16, 53.99], [-1.46, 0.57, 53.26], [-2.89, 4.54, 52.82], [-0.04, 3.78, 52.82], [-1.77, 1.97, 51.51], [-4.61, 2.75, 51.51], [-10.11, -1.23, 51.1], [-3.19, 2.37, 50.32], [-0.08, 4.07, 49.86], [-2.85, 4.25, 49.86], [-4.58, 2.46, 48.72], [-1.81, 2.27, 48.71], [-1.46, 4.16, 48.26], [-1.46, 0.57, 47.48], [-2.88, 4.55, 47.07], [-0.05, 3.77, 47.07], [-1.77, 1.97, 45.73], [-4.61, 2.75, 45.73], [-10.11, -1.23, 45.32], [-3.19, 2.37, 44.54], [-0.08, 4.07, 44.08], [-2.85, 4.25, 44.08], [-4.58, 2.46, 42.94], [-1.81, 2.27, 42.93], [-1.46, 4.16, 42.48], [-1.46, 0.57, 41.7], [-2.88, 4.55, 41.29], [-0.05, 3.77, 41.29], [-1.78, 1.97, 39.97], [-4.61, 2.75, 39.97], [-10.11, -1.23, 39.54], [-3.2, 2.36, 38.8], [-0.07, 4.08, 38.33], [-2.86, 4.24, 38.33], [-4.62, 2.44, 37.19], [-1.76, 2.28, 37.18], [-1.47, 4.16, 36.67], [-1.48, 0.54, 36.07], [-2.94, 4.36, 35.54], [-10.35, 0.43, 35.54]], "largest_force_eV_per_A": 0.071}, "notes_on_the_results": {"warnings": ["Over the whole zone, and with spin–orbit coupling, HSE06 leaves Bi₂Se₃ next to no gap, so it has no band edges to line up."], "why_null": "Values of hse06_gap_eV, bare_ionisation_energy_eV, bare_electron_affinity_eV, valence_offset_eV, conduction_offset_eV and alignment that aren't known to be sound are left out."}, "run_times": ["structure search with the learned potential PET-MAD and D3 (219 atoms): 359 s on 16 vCPUs (AMD EPYC).", "r²SCAN+rVV10 potentials and edges of a bulk crystal in our DFT code, 2 runs (5 to 12 atoms): 5 to 10 s each on 16 vCPUs (AMD EPYC, Intel Xeon).", "HSE06 band edges of a bulk crystal in our DFT code, 2 runs (5 to 12 atoms): 8 to 9 s each on 16 vCPUs (AMD EPYC).", "r²SCAN+rVV10 relaxation of a slab in our DFT code, 3 runs (75 to 219 atoms): 70 to 1,120 s each on 16 vCPUs (AMD EPYC, Intel Xeon).", "r²SCAN+rVV10 single point of a slab in our DFT code, 3 runs (75 to 219 atoms): 30 to 501 s each on 16 vCPUs (AMD EPYC, Intel Xeon).", "HSE06 band edges of Bi₂Se₃, at listed points and over the zone, in our DFT code (5 atoms): 15 s on 16 vCPUs (AMD EPYC).", "HSE06 band edges of Bi₂Se₃ over the zone, without and with spin–orbit coupling, each started from r²SCAN, in our DFT code (5 atoms): 351 s on 16 vCPUs (Intel Xeon).", "HSE06 band edges of InTaO₄, at listed points and over the zone, in our DFT code (12 atoms): 13 s on 16 vCPUs (AMD EPYC)."]}